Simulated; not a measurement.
{"series": "Diffusion of O along the Σ13 (31-40)[0001] symmetric tilt boundary of metals", "what_changes": "the host", "about": "These values are gathered from the members' own records, and the series may have further members that aren't given here. A pair of members is compared in the methods that have both. The methods disagree on it if two put it in opposite orders, each by more than any stated margin, and it's otherwise too close to tell if one is within that margin. Signs are counted likewise. A percentage is null where the mean size is within the margin. Agreement between methods doesn't show that they're right.", "quantities": [{"quantity": "activation energy in the easiest direction, in eV", "methods_and_checks": [{"for": ["Co (hcp)"], "about": "Each activation energy counts from the lowest state in its own cell, so a boundary that binds the mover can have a higher one than the crystal and still carry more. H, B, C, N and O were made to travel only as interstitials. This sort missed its lab check, of activation energies in metals. Differences between guests in one metal were off by 0.41 eV, or 148% of their measured size. Differences between metals' self-diffusion were off by 0.50 eV, or 54% of their measured size. Most guests' measurements are of the triple product, which includes segregation, and were compared with the route's top over the guest in the perfect crystal. The median of three of our higher-energy boundaries stood for a polycrystal. Each was taken in its easiest direction, though a real polycrystal needs the harder ones too."}, {"for": ["Ru (hcp)"], "about": "r²SCAN forms and saddles in the DFT code, from a learned potential's search, with the other methods as single points on those structures, scaled to their own lattices. They're at 0 K, with one defect in a small periodic cell. Each activation energy counts from the lowest state in its own cell, so a boundary that binds the mover can have a higher one than the crystal and still carry more. H, B, C, N and O were made to travel only as interstitials. This sort missed its lab check, of activation energies in metals. Differences between guests in one metal were off by 0.41 eV, or 148% of their measured size. Differences between metals' self-diffusion were off by 0.50 eV, or 54% of their measured size. Most guests' measurements are of the triple product, which includes segregation, and were compared with the route's top over the guest in the perfect crystal. The median of three of our higher-energy boundaries stood for a polycrystal. Each was taken in its easiest direction, though a real polycrystal needs the harder ones too."}], "members": [{"member": "Co (hcp)"}, {"member": "Ru (hcp)", "r²SCAN": 0.83, "PBEsol": 0.95, "RPBE": 0.78}]}, {"quantity": "segregation energy of the lowest state, in eV (negative where it's bound)", "methods_and_checks": [{"for": ["Co (hcp)"], "about": "Each activation energy counts from the lowest state in its own cell, so a boundary that binds the mover can have a higher one than the crystal and still carry more. H, B, C, N and O were made to travel only as interstitials. This sort missed its lab check, of activation energies in metals. Differences between guests in one metal were off by 0.41 eV, or 148% of their measured size. Differences between metals' self-diffusion were off by 0.50 eV, or 54% of their measured size. Most guests' measurements are of the triple product, which includes segregation, and were compared with the route's top over the guest in the perfect crystal. The median of three of our higher-energy boundaries stood for a polycrystal. Each was taken in its easiest direction, though a real polycrystal needs the harder ones too."}, {"for": ["Ru (hcp)"], "about": "r²SCAN forms and saddles in the DFT code, from a learned potential's search, with the other methods as single points on those structures, scaled to their own lattices. They're at 0 K, with one defect in a small periodic cell. Each activation energy counts from the lowest state in its own cell, so a boundary that binds the mover can have a higher one than the crystal and still carry more. H, B, C, N and O were made to travel only as interstitials. This sort missed its lab check, of activation energies in metals. Differences between guests in one metal were off by 0.41 eV, or 148% of their measured size. Differences between metals' self-diffusion were off by 0.50 eV, or 54% of their measured size. Most guests' measurements are of the triple product, which includes segregation, and were compared with the route's top over the guest in the perfect crystal. The median of three of our higher-energy boundaries stood for a polycrystal. Each was taken in its easiest direction, though a real polycrystal needs the harder ones too."}], "members": [{"member": "Co (hcp)"}, {"member": "Ru (hcp)", "r²SCAN": -1.84, "PBEsol": -1.99, "RPBE": -1.72}]}, {"quantity": "activation energy in the easiest direction less the perfect crystal's, in eV", "methods_and_checks": [{"for": ["Co (hcp)"], "about": "Each activation energy counts from the lowest state in its own cell, so a boundary that binds the mover can have a higher one than the crystal and still carry more. H, B, C, N and O were made to travel only as interstitials. This sort missed its lab check, of activation energies in metals. Differences between guests in one metal were off by 0.41 eV, or 148% of their measured size. Differences between metals' self-diffusion were off by 0.50 eV, or 54% of their measured size. Most guests' measurements are of the triple product, which includes segregation, and were compared with the route's top over the guest in the perfect crystal. The median of three of our higher-energy boundaries stood for a polycrystal. Each was taken in its easiest direction, though a real polycrystal needs the harder ones too."}, {"for": ["Ru (hcp)"], "about": "r²SCAN forms and saddles in the DFT code, from a learned potential's search, with the other methods as single points on those structures, scaled to their own lattices. They're at 0 K, with one defect in a small periodic cell. Each activation energy counts from the lowest state in its own cell, so a boundary that binds the mover can have a higher one than the crystal and still carry more. H, B, C, N and O were made to travel only as interstitials. This sort missed its lab check, of activation energies in metals. Differences between guests in one metal were off by 0.41 eV, or 148% of their measured size. Differences between metals' self-diffusion were off by 0.50 eV, or 54% of their measured size. Most guests' measurements are of the triple product, which includes segregation, and were compared with the route's top over the guest in the perfect crystal. The median of three of our higher-energy boundaries stood for a polycrystal. Each was taken in its easiest direction, though a real polycrystal needs the harder ones too."}], "members": [{"member": "Co (hcp)"}, {"member": "Ru (hcp)", "r²SCAN": -0.31, "PBEsol": -0.08, "RPBE": -0.21}]}, {"quantity": "activation energy of that mover's dilute flux in the easiest direction less the perfect crystal's, in eV (with the segregation energy counted)", "methods_and_checks": [{"for": ["Co (hcp)"], "about": "Each activation energy counts from the lowest state in its own cell, so a boundary that binds the mover can have a higher one than the crystal and still carry more. H, B, C, N and O were made to travel only as interstitials. This sort missed its lab check, of activation energies in metals. Differences between guests in one metal were off by 0.41 eV, or 148% of their measured size. Differences between metals' self-diffusion were off by 0.50 eV, or 54% of their measured size. Most guests' measurements are of the triple product, which includes segregation, and were compared with the route's top over the guest in the perfect crystal. The median of three of our higher-energy boundaries stood for a polycrystal. Each was taken in its easiest direction, though a real polycrystal needs the harder ones too."}, {"for": ["Ru (hcp)"], "about": "r²SCAN forms and saddles in the DFT code, from a learned potential's search, with the other methods as single points on those structures, scaled to their own lattices. They're at 0 K, with one defect in a small periodic cell. Each activation energy counts from the lowest state in its own cell, so a boundary that binds the mover can have a higher one than the crystal and still carry more. H, B, C, N and O were made to travel only as interstitials. This sort missed its lab check, of activation energies in metals. Differences between guests in one metal were off by 0.41 eV, or 148% of their measured size. Differences between metals' self-diffusion were off by 0.50 eV, or 54% of their measured size. Most guests' measurements are of the triple product, which includes segregation, and were compared with the route's top over the guest in the perfect crystal. The median of three of our higher-energy boundaries stood for a polycrystal. Each was taken in its easiest direction, though a real polycrystal needs the harder ones too."}], "members": [{"member": "Co (hcp)"}, {"member": "Ru (hcp)", "r²SCAN": -2.15, "PBEsol": -2.08, "RPBE": -1.93}]}]}